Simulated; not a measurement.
{"formula": "YZn3N3", "space_group": "P6_3/mmc", "property": "effective masses", "method": {"name": "r²SCAN without spin–orbit coupling or phonons, as the bare bands' conductivity masses, averaged over each edge's carriers at 300 K", "program": "The DFT code and BoltzTraP2 26.3.1"}, "notes": ["A carrier's mass is the harmonic mean over directions.", "The distance to the next band is the least at one k-point, among the states within 0.1 eV of the edge."], "caution": "Some of these results are doubtful; see the notes after them.", "values": {"electron_mass_mₑ": 0.17, "electron_masses_by_direction_mₑ": {"in the ab plane": 0.17, "along c": 0.19}, "electron_density_of_states_mass_mₑ": 0.17, "effective_density_of_conduction_states_at_300_K_per_cm3": 1.7e+18, "conduction_bottom_at": "Γ", "distance_to_the_next_conduction_band_eV": 0.98, "hole_mass_mₑ": 0.87, "hole_masses_by_direction_mₑ": {"in the ab plane": 0.63, "along c": 3.8}, "hole_density_of_states_mass_mₑ": 1.6, "effective_density_of_valence_states_at_300_K_per_cm3": 5.1e+19, "valence_top_at": "Γ", "distance_to_the_next_valence_band_eV": 0.0}, "structure": {"cell": {"a": 3.4, "c": 17.219}, "sites": [["Y", "2a", 0, 0, 0], ["Zn", "2c", "1/3", "2/3", 0.25], ["Zn", "4f", "1/3", "2/3", 0.6329], ["N", "2d", "1/3", "2/3", 0.75], ["N", "4f", "1/3", "2/3", 0.0803]], "relaxed_in": "r²SCAN", "starting_structure": "a guess, made by putting other elements into a structure that a learned potential had relaxed, and scaling its cell"}, "ground_state": {"method": "r²SCAN", "program": "dft", "energy_above_hull_meV_per_atom": 0, "magnetic_order": "none"}, "notes_on_the_results": {"notes": ["Two bands meet at the valence top.", "The gap of these bands, 0.94 eV, is well under HSE06's with spin–orbit coupling, 1.83, so a light band's mass is probably too light.", "The remaining notes are on the crystal's structure and ground state.", "At its size, the gap in r²SCAN is typically 20 to 40% too narrow, by our tests, and can be under half the real one."], "on_the_method": {"known_error": "These bands' gap is far from HSE06's, which our tests don't cover, and a light band's mass can then be off by a factor of two or more."}}, "run_times": {"this_property": ["r²SCAN single point with band energies, 4 runs (14 atoms, 162 k-points): from 7 s (bands at 12 k-points) to 12 s (bands at 44 k-points) on 4 vCPUs (AMD EPYC), summing to 37 s.", "r²SCAN single point with band energies, 2 runs (14 atoms, 162 k-points, bands at 320 k-points): 12 to 16 s each on 16 vCPUs.", "BoltzTraP2, band interpolation and Boltzmann transport (14 atoms, 5 bands, 104 irreducible k-points): 23 s on 4 vCPUs (AMD EPYC).", "Together these used 11 vCPU-minutes."]}}